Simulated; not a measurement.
{"formula": "MnZr6Br12", "space_group": "R-3", "property": "effective masses", "method": {"name": "r²SCAN+rVV10 without spin–orbit coupling or phonons, as the bare bands' conductivity masses, averaged over each edge's carriers at 300 K", "program": "The DFT code and BoltzTraP2 26.3.1", "known_error": "Our tests don't cover masses that fail their checks, or that are from a gap under 0.1 eV."}, "notes": ["The remaining notes are on the crystal's structure and ground state.", "r²SCAN+rVV10 can choose the wrong magnetic order, or give one to a crystal that really has none."], "caution": "Some of these results are doubtful; see the notes after them.", "structure": {"cell": {"a": 13.904, "c": 9.413}, "sites": [["Mn", "3a", 0, 0, 0], ["Zr", "18f", 0.0442, 0.1563, 0.8493], ["Br", "18f", 0.0234, 0.5865, 0.6642], ["Br", "18f", 0.0511, 0.1796, 0.3308]], "relaxed_in": "r²SCAN+rVV10", "starting_structure": "a guess, made by putting other elements into another crystal's structure, and relaxing or resizing it with learned potentials"}, "values": {"electron_mass_mₑ": null, "hole_mass_mₑ": null}, "ground_state": {"method": "r²SCAN+rVV10", "program": "dft", "energy_above_hull_meV_per_atom": 8, "magnetic_order": "ferromagnetic", "kind_of_order_is_decided_in_this_method": false}, "notes_on_the_results": {"notes": ["Carrier masses, by BoltzTraP2 on the DFT code's bands in r²SCAN+rVV10 without spin–orbit coupling, whose gap is 0.06 eV. They are averaged over the carriers in all of a band edge's valleys at 300 K, with one relaxation time. Below, k is in the reciprocal axes of the conventional cell. The figures in these notes are only a guide, and aren't given as values.", "Electrons, whose edge lies at the zone-boundary point k = (0.5, 0, 0.5): 12.9 mₑ in the ab plane and 1.23 along c, with a harmonic mean of 3.09. Their density-of-states mass, that of one band with both spins which would hold as many carriers as all their valleys do, is 3.78 mₑ. At the edge's own wavevector, the next band of its spin lies 0.52 eV higher. Among the states within 0.1 eV of the edge, that vertical distance falls to about 0.38 eV. The other spin's edge lies about 0.27 eV higher.", "Holes, whose edge lies at a point near k = (0.99, −0.97, 0.02): 22.0 mₑ in the ab plane and 0.85 along c, with a harmonic mean of 2.36. Their density-of-states mass, that of one band with both spins which would hold as many carriers as all their valleys do, is 3.46 mₑ. At the edge's own wavevector, the next band of its spin lies 1.57 eV lower. Among the states within 0.1 eV of the edge, that vertical distance falls to about 1.39 eV. The other spin's edge lies about 1.40 eV lower.", "With a gap under 0.1 eV the masses are unsure, since a slight error in the levels could close it, or change a light mass greatly.", "The remaining notes are on the crystal's structure and ground state.", "The magnetic order is undecided, since the lowest states are too close to rank with confidence.", "In r²SCAN+rVV10, a gap as narrow as this crystal's is often half the real one, or less."]}, "run_times": {"this_property": ["r²SCAN+rVV10 single point with band energies, 6 runs (19 atoms, 6×6×6 k-mesh, spin-polarised): from 23 s (bands at 1 k-point) to 2.7 min (bands at 320 k-points) on 16 vCPUs, summing to 6.4 min.", "BoltzTraP2, band interpolation and Boltzmann transport (19 atoms, 7 bands, 416 irreducible k-points): 3 s on 4 vCPUs (AMD EPYC).", "Together these used 1.7 vCPU-hours."]}}